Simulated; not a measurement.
{"material": "P2₁/m ZrSe₃(001) on F-43m ScNiBi(110)", "family": "junctions of semiconductors and insulators", "design": {"substrate": "ScNiBi", "film": "ZrSe3", "fit": 1}, "method": "One abrupt interface between two stoichiometric slabs in vacuum, at 0 K, with the film strained to the substrate. Indices are on the axes of each space group's standard setting. Each crystal was relaxed beforehand in r²SCAN+rVV10 in VASP. The learned potential PET-MAD ranked its faces and endings, and with D3 chose the arrangement, and but for magnetic metals and some other magnets set the film's thinning and inner displacements and each slab's far face, which DFT holds as they are. r²SCAN+rVV10 in our DFT code (PAW, 480 eV, dipole correction) relaxed up to 6 Å on each side of the interface, and the same atoms of each slab alone, for up to three pairs of endings. The values are those of the pair with the highest work of separation less the cost of its two cuts, which is the potential's less what the bare slabs gain in DFT. Band edges are those of the unstrained bulk crystals in HSE06, plus any spin–orbit shift from r²SCAN in VASP, lined up by the atoms' potentials in each slab's middle, and followed to the interface along any field there.", "check_against_measurements": {"summary": "The valence offsets were compared with published measurements on 103 pairs, whatever face was measured, and the conduction offsets on 40, many of them derived from measured gaps. They were 0.91 and 0.93 eV off (root mean square). Half of the valence offsets were within 0.38 eV, but 19 missed by over 1 eV, and the worst by 3.9 eV. Sorted afterwards, those with a face that is said to be made neutral by a partly filled plane, or with a warning of a field, did no better than predicting no change, and those with a gap of over 6 eV were about 1.2 eV off. The work and the dipole are unchecked. About a fifth of the library was added after this comparison: most of its magnets, ordered alloys and semimetals, every crystal of over 24 atoms, and those with Pr, Nd or a noble gas.", "properties": {"valence offset": {"bar": "missed, with a mean error in a change of 0.92 eV, against a bar of 0.35 and 1.76 for predicting no change", "least_change_taken_as_resolved": "0.95 eV"}, "conduction offset": {"bar": "missed, with a mean error in a change of 0.70 eV, against a bar of 0.35 and 1.42 for predicting no change", "least_change_taken_as_resolved": "0.95 eV"}}}, "known_limit": "Our DFT code often warns that a k-mesh, which is shifted off Γ, lacks the crystal's symmetry. For 107 bulk crystals with that warning, the HSE06 gaps were within 0.1 eV of VASP's. Its effect on the slabs is untested.", "warnings": ["Spin–orbit coupling may close or invert ScNiBi's gap, which these edges don't allow for, so they may be out by a few tenths of an eV.", "Nothing tests how far the two crystals would react in time, or whether this interface could be grown. Other faces, endings or oxygen contents can give very different values."], "caution": "Some of these results are doubtful; see the notes after them.", "substrate": {"formula": "ScNiBi", "space_group": "F-43m", "lattice_lengths_A": [6.195, 6.195, 6.195], "face": "(110)", "cells_in_the_ending": 1, "outer_planes_before_relaxing": "ScNiBi, ScNiBi at 2.2 Å", "on_the_relaxed_bare_face": "each element's outermost atom lies at a depth of 0.0 Å for Bi, 0.3 Å for Sc and 0.4 Å for Ni", "hse06_gap_eV": 0.2, "r2scan_rvv10_gap_without_spin_orbit_coupling_eV": 0.26, "spin_orbit_coupling_included": true, "bare_ionisation_energy_eV": 3.84, "bare_electron_affinity_eV": 3.63}, "film": {"formula": "ZrSe3", "space_group": "P2_1/m", "lattice_lengths_A": [5.418, 3.761, 9.544], "face": "(001)", "cells_in_the_ending": 1, "outer_planes_before_relaxing": "Se₂, Zr at 1.7 Å, Se at 2.6 Å", "on_the_relaxed_bare_face": "each element's outermost atom lies at a depth of 0.0 Å for Se and 1.6 Å for Zr", "note": "The lattice lengths are the unstrained crystal's, and the bare levels the strained film's.", "hse06_gap_eV": 0.95, "r2scan_rvv10_gap_without_spin_orbit_coupling_eV": 0.56, "spin_orbit_coupling_included": true, "bare_ionisation_energy_eV": 5.71, "bare_electron_affinity_eV": 4.76}, "fit": "4 cells of ZrSe₃(001) on 3 of ScNiBi(110), with [010] along [1-1-2], in 81.4 Å² and 195 atoms; the film is strained by +0.9% and −1.0% in the plane and +0.5% along its normal", "values": {"valence_offset_eV": -1.11, "conduction_offset_eV": -0.37, "work_of_separation_J_per_m2": 1.06, "shortest_distance_across_A": 2.36, "interface_dipole_eV": 0.76, "alignment": "a broken gap (type III), with the lower conduction edge in ZrSe₃ and the higher valence edge in ScNiBi"}, "standard_errors": {"valence_offset_eV": 0.2, "conduction_offset_eV": 0.2, "interface_dipole_eV": 0.2}, "definitions": {"valence_offset_eV": "The film's valence edge less the substrate's.", "conduction_offset_eV": "The film's conduction edge less the substrate's.", "work_of_separation_J_per_m2": "The energy to part the interface into two relaxed slabs, with the film still strained.", "shortest_distance_across_A": "The shortest distance between an atom of the substrate and one of the film.", "interface_dipole_eV": "How far joining raises the film's levels against the substrate's, from where a common vacuum level puts them.", "standard_errors": "Rough allowances for tied endings, a field in a slab, charge in r²SCAN's bands or a semimetal's gap on the k-mesh. They aren't statistical, and leave out the method's own error."}, "search": ["the learned potential PET-MAD, with D3's dispersion, relaxed 32 placings, and has a work of separation of 1.19 J/m² for this one", "ScNiBi ends, before relaxing and in one cell of its face, in ScNiBi, ScNiBi at 2.2 Å", "ZrSe₃ ends, before relaxing and in one cell of its face, in Se₂, Zr at 1.7 Å, Se at 2.6 Å"], "other_endings": [], "bonding": "shortest distance across 2.36 Å (Se–Ni, the film's atom first); contacts within 1.17 times their covalent radii and 0.7 Å of both atoms' shortest: Se–Ni 3.7 per nm² at 2.36–2.45 Å, Se–Sc 7.4 per nm² at 2.60–2.84 Å, Se–Bi 1.2 per nm² at 3.07 Å", "structure": {"cell_A": [[4.381, 6.195, 0.0], [-8.761, 6.195, 0.0], [0.0, 0.0, 64.0]], "symbols": "Sc Ni Bi Sc Ni Bi Sc Ni Bi Sc Ni Bi Sc Ni Bi Sc Ni Bi Sc Ni Bi Sc Ni Bi Sc Ni Bi Sc Ni Bi Sc Ni Bi Sc Ni Bi Sc Ni Bi Sc Ni Bi Sc Ni Bi Sc Ni Bi Sc Ni Bi Sc Ni Bi Sc Ni Bi Sc Ni Bi Sc Ni Bi Sc Ni Bi Sc Ni Bi Sc Ni Bi Sc Ni Bi Sc Ni Bi Sc Ni Bi Sc Ni Bi Sc Ni Bi Sc Ni Bi Sc Ni Bi Sc Ni Bi Sc Ni Bi Se Se Zr Se Se Zr Se Se Se Se Zr Se Se Zr Se Se Se Se Zr Se Se Zr Se Se Se Se Zr Se Se Zr Se Se Se Se Zr Se Se Zr Se Se Se Se Zr Se Se Zr Se Se Se Se Zr Se Se Zr Se Se Se Se Zr Se Se Zr Se Se Se Se Zr Se Se Zr Se Se Se Se Zr Se Se Zr Se Se Se Se Zr Se Se Zr Se Se Se Se Zr Se Se Zr Se Se", "substrate_atoms": 99, "positions_from_the_learned_potential_A": [[-4.38, 6.3, 7.28], [-2.19, 7.84, 7.35], [-4.38, 3.16, 6.97], [-2.19, 9.29, 9.3], [-4.38, 10.83, 9.34], [-2.19, 6.18, 9.38], [-4.38, 6.2, 11.54], [-2.19, 7.75, 11.55], [-4.38, 9.29, 11.53], [-2.19, 9.29, 13.71], [-4.38, 10.84, 13.71], [-2.19, 6.2, 13.71], [-0.0, 6.2, 15.9], [-2.19, 7.74, 15.9], [-4.38, 9.29, 15.9], [-2.19, 9.29, 18.09], [-4.38, 4.65, 18.09], [-2.19, 6.2, 18.09], [-4.38, 6.2, 20.29], [-2.19, 7.74, 20.29], [-0.0, 9.29, 20.29], [-2.19, 9.29, 22.48], [-4.38, 10.84, 22.48], [-2.19, 6.2, 22.48], [-4.41, 6.21, 24.68], [-2.2, 7.74, 24.62], [-4.38, 9.3, 24.67], [-2.18, 9.27, 26.84], [-4.38, 10.81, 26.87], [-2.19, 6.17, 26.8], [-4.3, 6.1, 29.27], [-2.16, 7.67, 28.89], [-4.38, 9.14, 28.97], [-0.0, 0.11, 7.28], [-6.57, 7.84, 7.35], [-4.38, 9.36, 6.97], [-6.57, 9.29, 9.3], [0.0, 4.64, 9.34], [-6.57, 6.18, 9.38], [0.0, 0.0, 11.54], [-6.57, 7.75, 11.55], [0.0, 3.1, 11.53], [2.19, 3.1, 13.71], [0.0, 4.65, 13.71], [-6.57, 6.2, 13.71], [-4.38, 6.2, 15.9], [-6.57, 7.74, 15.9], [-0.0, 3.1, 15.9], [2.19, 3.1, 18.09], [-4.38, 10.84, 18.09], [-6.57, 6.2, 18.09], [0.0, 0.0, 20.29], [-6.57, 7.74, 20.29], [-4.38, 9.29, 20.29], [2.19, 3.1, 22.48], [0.0, 4.65, 22.48], [-6.57, 6.2, 22.48], [-8.73, 6.19, 24.69], [-6.57, 7.72, 24.69], [0.01, 3.1, 24.66], [-6.55, 9.26, 26.87], [0.04, 4.68, 26.79], [-6.6, 6.17, 27.0], [-4.47, 12.26, 29.46], [-6.7, 7.7, 29.17], [-0.05, 3.06, 28.89], [-0.0, 6.3, 7.28], [-2.19, 1.65, 7.35], [0.0, 3.16, 6.97], [-2.19, 3.09, 9.3], [-4.38, 4.64, 9.34], [2.19, 6.18, 9.38], [0.0, 6.2, 11.54], [-2.19, 1.55, 11.55], [-4.38, 3.1, 11.53], [-2.19, 3.1, 13.71], [-4.38, 4.65, 13.71], [2.19, 6.2, 13.71], [4.38, 6.2, 15.9], [2.19, 7.74, 15.9], [-0.0, 9.29, 15.9], [-2.19, 3.1, 18.09], [-0.0, 4.65, 18.09], [2.19, 6.2, 18.09], [-0.0, 6.2, 20.29], [2.19, 7.74, 20.29], [-0.0, 3.1, 20.29], [-2.19, 3.1, 22.48], [-4.38, 4.65, 22.48], [2.19, 6.2, 22.48], [0.01, 6.2, 24.65], [-2.19, 1.55, 24.63], [-0.02, 9.3, 24.63], [-2.24, 3.12, 26.77], [-4.4, 4.67, 26.79], [2.24, 6.18, 26.83], [0.13, 6.22, 29.12], [-2.17, 1.61, 28.85], [-0.01, 9.29, 28.96], [-5.51, 4.57, 57.02], [-7.98, 6.32, 57.03], [3.12, 5.45, 55.4], [-3.45, 10.09, 54.39], [-0.17, 0.8, 53.42], [-6.74, 5.45, 52.42], [-4.37, 10.84, 50.8], [-2.56, 9.36, 50.77], [-0.06, 0.83, 47.53], [-7.03, 5.54, 47.5], [-4.65, 10.93, 45.87], [-2.45, 9.39, 44.89], [-7.93, 6.29, 43.89], [-5.74, 4.74, 42.91], [-3.37, 10.13, 41.28], [2.82, 5.56, 41.25], [-7.83, 6.32, 38.02], [-6.03, 4.83, 37.99], [-3.65, 10.23, 36.36], [2.9, 5.61, 35.29], [-6.99, 5.62, 34.43], [-0.37, 0.92, 33.25], [-2.43, 9.46, 31.89], [-4.72, 10.91, 31.92], [-1.13, 1.47, 57.02], [-3.6, 3.23, 57.03], [-1.27, 8.55, 55.4], [0.93, 7.0, 54.39], [-4.55, 3.9, 53.42], [-2.36, 2.35, 52.42], [0.02, 7.74, 50.8], [1.82, 6.26, 50.77], [-4.45, 3.93, 47.53], [-2.65, 2.44, 47.5], [-0.27, 7.84, 45.87], [1.93, 6.29, 44.89], [-3.55, 3.19, 43.89], [-1.36, 1.65, 42.91], [1.01, 7.03, 41.28], [-1.56, 8.65, 41.25], [-3.45, 3.22, 38.02], [-1.65, 1.73, 37.99], [0.73, 7.13, 36.36], [-1.54, 8.61, 35.42], [-2.53, 2.51, 34.36], [-4.87, 4.06, 33.65], [2.13, 6.78, 30.94], [-0.28, 8.27, 32.04], [-3.32, 7.67, 57.02], [-5.79, 9.42, 57.03], [0.92, 2.35, 55.4], [-5.64, 7.0, 54.39], [2.02, 3.9, 53.42], [-4.55, 8.55, 52.42], [-6.56, 7.74, 50.8], [-4.75, 6.26, 50.77], [2.13, 3.93, 47.53], [-4.84, 8.64, 47.5], [-6.84, 7.84, 45.87], [-4.64, 6.29, 44.89], [-5.74, 9.39, 43.89], [-3.55, 7.84, 42.91], [-5.56, 7.03, 41.28], [0.63, 2.46, 41.25], [-5.64, 9.42, 38.02], [-3.84, 7.93, 37.99], [-5.84, 7.13, 36.36], [0.74, 2.42, 35.32], [-4.73, 8.62, 34.38], [1.91, 3.92, 33.44], [-4.75, 6.15, 31.91], [-6.97, 7.75, 31.53], [1.06, 4.57, 57.02], [-1.41, 6.32, 57.03], [-3.46, 5.45, 55.4], [-1.26, 3.9, 54.39], [-2.36, 7.0, 53.42], [-0.17, 5.45, 52.42], [-2.18, 4.64, 50.8], [-0.37, 3.16, 50.77], [-2.26, 7.02, 47.53], [-0.46, 5.54, 47.5], [-2.46, 4.74, 45.87], [-0.26, 3.19, 44.89], [-1.36, 6.29, 43.89], [0.83, 4.74, 42.91], [-1.18, 3.94, 41.28], [-3.75, 5.56, 41.25], [-1.26, 6.32, 38.02], [0.54, 4.83, 37.99], [-1.46, 4.03, 36.36], [-3.56, 5.66, 35.35], [-0.33, 5.58, 34.3], [-2.51, 7.15, 33.23], [-0.17, 3.32, 31.96], [-2.0, 5.97, 30.6]], "relaxed_positions_A": [[-4.38, 6.3, 7.28], [-2.19, 7.84, 7.35], [-4.38, 3.16, 6.97], [-2.19, 9.29, 9.3], [-4.38, 10.83, 9.34], [-2.19, 6.18, 9.38], [-4.38, 6.2, 11.54], [-2.19, 7.75, 11.55], [-4.38, 9.29, 11.53], [-2.19, 9.29, 13.71], [-4.38, 10.84, 13.71], [-2.19, 6.2, 13.71], [0.0, 6.2, 15.9], [-2.19, 7.74, 15.9], [-4.38, 9.29, 15.9], [-2.19, 9.29, 18.09], [-4.38, 4.65, 18.09], [-2.19, 6.2, 18.09], [-4.38, 6.2, 20.29], [-2.19, 7.74, 20.29], [0.0, 9.29, 20.29], [-2.19, 9.29, 22.48], [-4.38, 10.84, 22.48], [-2.19, 6.2, 22.48], [-4.41, 6.21, 24.68], [-2.2, 7.75, 24.63], [-4.38, 9.31, 24.68], [-2.17, 9.32, 26.84], [-4.38, 10.83, 26.95], [-2.19, 6.19, 26.79], [-4.3, 6.04, 29.27], [-2.17, 7.68, 28.91], [-4.36, 9.09, 28.95], [-0.0, 0.11, 7.28], [-6.57, 7.84, 7.35], [-4.38, 9.36, 6.97], [-6.57, 9.29, 9.3], [0.0, 4.64, 9.34], [-6.57, 6.18, 9.38], [0.0, 0.0, 11.54], [-6.57, 7.75, 11.55], [0.0, 3.1, 11.53], [2.19, 3.1, 13.71], [0.0, 4.65, 13.71], [-6.57, 6.2, 13.71], [-4.38, 6.2, 15.9], [-6.57, 7.74, 15.9], [0.0, 3.1, 15.9], [2.19, 3.1, 18.09], [-4.38, 10.84, 18.09], [-6.57, 6.2, 18.09], [0.0, 0.0, 20.29], [-6.57, 7.74, 20.29], [-4.38, 9.29, 20.29], [2.19, 3.1, 22.48], [0.0, 4.65, 22.48], [-6.57, 6.2, 22.48], [-8.73, 6.2, 24.69], [-6.58, 7.74, 24.7], [0.01, 3.1, 24.65], [-6.57, 9.32, 26.88], [0.02, 4.69, 26.8], [-6.58, 6.21, 26.99], [-4.46, 12.31, 29.43], [-6.67, 7.77, 29.16], [-0.05, 3.05, 28.88], [-0.0, 6.3, 7.28], [-2.19, 1.65, 7.35], [0.0, 3.16, 6.97], [-2.19, 3.09, 9.3], [-4.38, 4.64, 9.34], [2.19, 6.18, 9.38], [0.0, 6.2, 11.54], [-2.19, 1.55, 11.55], [-4.38, 3.1, 11.53], [-2.19, 3.1, 13.71], [-4.38, 4.65, 13.71], [2.19, 6.2, 13.71], [4.38, 6.2, 15.9], [2.19, 7.74, 15.9], [0.0, 9.29, 15.9], [-2.19, 3.1, 18.09], [0.0, 4.65, 18.09], [2.19, 6.2, 18.09], [0.0, 6.2, 20.29], [2.19, 7.74, 20.29], [0.0, 3.1, 20.29], [-2.19, 3.1, 22.48], [-4.38, 4.65, 22.48], [2.19, 6.2, 22.48], [0.01, 6.22, 24.65], [-2.18, 1.55, 24.63], [-0.01, 9.3, 24.64], [-2.23, 3.14, 26.79], [-4.39, 4.67, 26.82], [2.24, 6.21, 26.83], [0.13, 6.21, 29.08], [-2.18, 1.62, 28.89], [-0.01, 9.26, 28.97], [-5.52, 4.54, 56.99], [-7.99, 6.29, 56.99], [3.11, 5.41, 55.36], [-3.46, 10.06, 54.36], [-0.18, 0.76, 53.38], [-6.75, 5.41, 52.39], [-4.37, 10.8, 50.76], [-2.57, 9.32, 50.73], [-0.07, 0.79, 47.5], [-7.03, 5.5, 47.47], [-4.66, 10.9, 45.84], [-2.46, 9.35, 44.86], [-7.94, 6.25, 43.86], [-5.75, 4.71, 42.87], [-3.38, 10.09, 41.25], [2.81, 5.52, 41.22], [-7.84, 6.28, 37.98], [-6.04, 4.8, 37.95], [-3.66, 10.19, 36.32], [2.88, 5.56, 35.26], [-7.0, 5.58, 34.4], [-0.37, 0.88, 33.21], [-2.45, 9.45, 31.9], [-4.69, 10.83, 31.85], [-1.14, 1.44, 56.99], [-3.61, 3.19, 56.99], [-1.27, 8.51, 55.36], [0.92, 6.96, 54.36], [-4.56, 3.86, 53.38], [-2.37, 2.32, 52.39], [0.01, 7.7, 50.76], [1.82, 6.23, 50.73], [-4.45, 3.89, 47.5], [-2.65, 2.4, 47.47], [-0.27, 7.8, 45.84], [1.92, 6.25, 44.86], [-3.56, 3.16, 43.86], [-1.37, 1.61, 42.87], [1.0, 7.0, 41.25], [-1.57, 8.62, 41.22], [-3.46, 3.18, 37.98], [-1.66, 1.7, 37.95], [0.72, 7.09, 36.32], [-1.56, 8.55, 35.42], [-2.53, 2.47, 34.34], [-4.88, 4.0, 33.65], [2.1, 6.61, 30.91], [-0.28, 8.2, 32.05], [-3.33, 7.63, 56.99], [-5.8, 9.39, 56.99], [0.92, 2.32, 55.36], [-5.65, 6.96, 54.36], [2.01, 3.86, 53.38], [-4.56, 8.51, 52.39], [-6.56, 7.7, 50.76], [-4.76, 6.23, 50.73], [2.12, 3.89, 47.5], [-4.84, 8.6, 47.47], [-6.85, 7.8, 45.84], [-4.65, 6.25, 44.86], [-5.75, 9.35, 43.86], [-3.56, 7.81, 42.87], [-5.57, 7.0, 41.25], [0.62, 2.42, 41.22], [-5.65, 9.38, 37.98], [-3.85, 7.89, 37.95], [-5.85, 7.09, 36.32], [0.73, 2.38, 35.3], [-4.74, 8.6, 34.35], [1.87, 3.87, 33.37], [-4.76, 6.11, 31.92], [-6.97, 7.72, 31.53], [1.05, 4.54, 56.99], [-1.42, 6.29, 56.99], [-3.46, 5.41, 55.36], [-1.27, 3.86, 54.36], [-2.37, 6.96, 53.38], [-0.18, 5.41, 52.39], [-2.18, 4.6, 50.76], [-0.38, 3.13, 50.73], [-2.26, 6.99, 47.5], [-0.46, 5.5, 47.47], [-2.46, 4.7, 45.84], [-0.27, 3.16, 44.86], [-1.37, 6.25, 43.86], [0.82, 4.71, 42.87], [-1.19, 3.9, 41.25], [-3.76, 5.52, 41.22], [-1.27, 6.28, 37.98], [0.53, 4.8, 37.95], [-1.47, 4.0, 36.32], [-3.57, 5.62, 35.34], [-0.34, 5.55, 34.28], [-2.51, 7.13, 33.19], [-0.25, 3.26, 31.93], [-1.98, 5.88, 30.55]], "largest_force_eV_per_A": 0.031}, "notes_on_the_results": {"warnings": ["In r²SCAN's narrower gaps the two crystals' bands overlap, so charge that passes between them may make the offsets too small.", "The joined cell has rearranged, moving an atom of Se in ZrSe₃ by 1.8 Å, and another search could end elsewhere.", "The crystals have begun to react or mix, and the values include that. These atoms have lost at least half of their shortest bonds to their own crystal, and are bonded to the other: 1 Se of ZrSe₃ (from Se to Ni)."]}, "run_times": ["structure search with the learned potential PET-MAD and D3 (195 atoms): 635 s on 16 vCPUs (AMD EPYC).", "r²SCAN+rVV10 potentials and edges of a bulk crystal in our DFT code, 2 runs (3 to 8 atoms): 10 s each on 16 vCPUs (AMD EPYC).", "HSE06 band edges of a bulk crystal in our DFT code, 2 runs (3 to 8 atoms): 7 to 9 s each on 16 vCPUs (AMD EPYC).", "r²SCAN+rVV10 relaxation of a slab in our DFT code, 3 runs (96 to 195 atoms): 84 to 779 s each on 16 vCPUs (Intel Xeon).", "r²SCAN+rVV10 single point of a slab in our DFT code, 3 runs (96 to 195 atoms): 66 to 1,014 s each on 16 vCPUs (Intel Xeon)."]}